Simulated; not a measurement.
{"material": "Immm Rb₂PtS₂(001) on I-42m Cu₂CdGeTe₄(110)", "family": "junctions of semiconductors and insulators", "design": {"substrate": "Cu2CdGeTe4", "film": "Rb2PtS2", "fit": 1}, "method": "One abrupt interface between two stoichiometric slabs in vacuum, at 0 K, with the film strained to the substrate. Indices are on the axes of each space group's standard setting. Each crystal was relaxed beforehand in r²SCAN+rVV10 in VASP. The learned potential PET-MAD ranked its faces and endings, and with D3 chose the arrangement, and but for magnetic metals and some other magnets set the film's thinning and inner displacements and each slab's far face, which DFT holds as they are. r²SCAN+rVV10 in our DFT code (PAW, 480 eV, dipole correction) relaxed up to 6 Å on each side of the interface, and the same atoms of each slab alone, for up to three pairs of endings. The values are those of the pair with the highest work of separation less the cost of its two cuts, which is the potential's less what the bare slabs gain in DFT. Band edges are those of the unstrained bulk crystals in HSE06, plus any spin–orbit shift from r²SCAN in VASP, lined up by the atoms' potentials in each slab's middle, and followed to the interface along any field there.", "check_against_measurements": {"summary": "The valence offsets were compared with published measurements on 103 pairs, whatever face was measured, and the conduction offsets on 40, many of them derived from measured gaps. They were 0.91 and 0.93 eV off (root mean square). Half of the valence offsets were within 0.38 eV, but 19 missed by over 1 eV, and the worst by 3.9 eV. Sorted afterwards, those with a face that is said to be made neutral by a partly filled plane, or with a warning of a field, did no better than predicting no change, and those with a gap of over 6 eV were about 1.2 eV off. The work and the dipole are unchecked. About a fifth of the library was added after this comparison: most of its magnets, ordered alloys and semimetals, every crystal of over 24 atoms, and those with Pr, Nd or a noble gas.", "properties": {"valence offset": {"bar": "missed, with a mean error in a change of 0.92 eV, against a bar of 0.35 and 1.76 for predicting no change", "least_change_taken_as_resolved": "0.95 eV"}, "conduction offset": {"bar": "missed, with a mean error in a change of 0.70 eV, against a bar of 0.35 and 1.42 for predicting no change", "least_change_taken_as_resolved": "0.95 eV"}}}, "known_limit": "Our DFT code often warns that a k-mesh, which is shifted off Γ, lacks the crystal's symmetry. For 107 bulk crystals with that warning, the HSE06 gaps were within 0.1 eV of VASP's. Its effect on the slabs is untested.", "warnings": ["Spin–orbit coupling may close or invert Cu₂CdGeTe₄'s gap, which these edges don't allow for, so they may be out by a few tenths of an eV.", "Nothing tests how far the two crystals would react in time, or whether this interface could be grown. Other faces, endings or oxygen contents can give very different values."], "caution": "Some of these results are doubtful; see the notes after them.", "substrate": {"formula": "Cu2CdGeTe4", "space_group": "I-42m", "lattice_lengths_A": [6.153, 6.153, 11.938], "face": "(110)", "cells_in_the_ending": 1, "outer_planes_before_relaxing": "CuTe, CdGeTe₂ at 2.2 Å (the cut goes through a plane of Cu₂Te₂, and leaves it partly filled, with CuTe)", "on_the_relaxed_bare_face": "each element's outermost atom lies at a depth of 0.0 Å for Te, 0.8 Å for Cu, 2.2 Å for Ge and 2.8 Å for Cd", "hse06_gap_eV": 0.53, "r2scan_rvv10_gap_without_spin_orbit_coupling_eV": 0.16, "spin_orbit_coupling_included": true, "bare_ionisation_energy_eV": 5.18, "bare_electron_affinity_eV": 4.65}, "film": {"formula": "Rb2PtS2", "space_group": "Immm", "lattice_lengths_A": [3.641, 7.262, 9.792], "face": "(001)", "cells_in_the_ending": 1, "outer_planes_before_relaxing": "Rb, PtS₂ at 1.9 Å", "on_the_relaxed_bare_face": "each element's outermost atom lies at a depth of 0.0 Å for Rb, 1.7 Å for Pt and 1.7 Å for S", "note": "The lattice lengths are the unstrained crystal's, and the bare levels the strained film's.", "hse06_gap_eV": 2.41, "r2scan_rvv10_gap_without_spin_orbit_coupling_eV": 1.5, "spin_orbit_coupling_included": true, "bare_ionisation_energy_eV": 2.17, "bare_electron_affinity_eV": -0.24}, "fit": "4 cells of Rb₂PtS₂(001) on 2 of Cu₂CdGeTe₄(110), with [100] along [1-11], in 103.9 Å² and 196 atoms; the film is strained by +2.8% and −4.5% in the plane and +1.2% along its normal", "values": {"valence_offset_eV": 0.09, "conduction_offset_eV": 1.97, "work_of_separation_J_per_m2": 0.69, "shortest_distance_across_A": 2.24, "interface_dipole_eV": -2.92, "alignment": "between types I and II, as the two valence edges are nearly level"}, "standard_errors": {"valence_offset_eV": 0.2, "conduction_offset_eV": 0.2, "interface_dipole_eV": 0.2}, "definitions": {"valence_offset_eV": "The film's valence edge less the substrate's.", "conduction_offset_eV": "The film's conduction edge less the substrate's.", "work_of_separation_J_per_m2": "The energy to part the interface into two relaxed slabs, with the film still strained.", "shortest_distance_across_A": "The shortest distance between an atom of the substrate and one of the film.", "interface_dipole_eV": "How far joining raises the film's levels against the substrate's, from where a common vacuum level puts them.", "standard_errors": "Rough allowances for tied endings, a field in a slab, charge in r²SCAN's bands or a semimetal's gap on the k-mesh. They aren't statistical, and leave out the method's own error."}, "search": ["the learned potential PET-MAD, with D3's dispersion, relaxed 32 placings, and has a work of separation of 0.72 J/m² for this one", "Cu₂CdGeTe₄ ends, before relaxing and in one cell of its face, in CuTe, CdGeTe₂ at 2.2 Å (the cut goes through a plane of Cu₂Te₂, and leaves it partly filled, with CuTe)", "Rb₂PtS₂ ends, before relaxing and in one cell of its face, in Rb, PtS₂ at 1.9 Å"], "other_endings": [], "bonding": "shortest distance across 2.24 Å (S–Cu, the film's atom first); contacts within 1.17 times their covalent radii and 0.7 Å of both atoms' shortest: S–Cu 1.9 per nm² at 2.24–2.26 Å, Pt–Cu 1.0 per nm² at 2.79 Å, Pt–Te 1.0 per nm² at 3.03 Å, Rb–Te 8.7 per nm² at 3.50–4.12 Å, Rb–Cd 1.9 per nm² at 3.83–4.13 Å", "structure": {"cell_A": [[7.386, 0.0, 0.0], [2.864, 14.063, 0.0], [0.0, 0.0, 64.0]], "symbols": "Cu Te Cd Ge Te Te Te Cu Cu Te Cd Ge Te Te Te Cu Cu Te Cd Ge Te Te Te Cu Cu Te Cd Ge Te Te Te Cu Cu Te Cd Ge Te Te Te Cu Cu Te Cd Ge Te Te Te Cu Cu Te Cd Ge Te Te Te Cu Cu Te Cd Ge Te Te Te Cu Cu Te Cd Ge Te Te Te Cu Cu Te Cd Ge Te Te Te Cu Cu Te Cd Ge Te Te Te Cu Cu Te Cd Ge Te Te Te Cu Rb Pt S S Rb Rb Pt S S Rb Rb Pt S S Rb Rb Pt S S Rb Rb Pt S S Rb Rb Pt S S Rb Rb Pt S S Rb Rb Pt S S Rb Rb Pt S S Rb Rb Pt S S Rb Rb Pt S S Rb Rb Pt S S Rb Rb Pt S S Rb Rb Pt S S Rb Rb Pt S S Rb Rb Pt S S Rb Rb Pt S S Rb Rb Pt S S Rb Rb Pt S S Rb Rb Pt S S Rb", "substrate_atoms": 96, "positions_from_the_learned_potential_A": [[2.07, 7.64, 7.42], [6.55, 1.07, 6.62], [3.1, 3.44, 9.46], [5.1, 7.03, 8.78], [2.54, 0.74, 9.05], [5.49, 4.44, 8.58], [6.14, 0.99, 10.92], [6.12, 3.59, 10.92], [1.56, 7.01, 11.14], [1.21, 4.49, 11.21], [5.13, 7.03, 13.24], [2.56, 3.52, 13.24], [5.1, 4.21, 13.24], [2.68, 0.89, 13.24], [1.23, 4.48, 15.29], [1.43, 7.03, 15.41], [6.26, 3.52, 15.41], [6.06, 0.97, 15.54], [2.56, 3.52, 17.59], [5.13, 7.03, 17.59], [2.54, 0.69, 17.59], [5.25, 4.41, 17.59], [6.06, 0.97, 19.64], [6.26, 3.52, 19.76], [1.43, 7.03, 19.76], [1.23, 4.48, 19.89], [5.13, 7.03, 21.94], [2.56, 3.52, 21.94], [5.1, 4.21, 21.94], [2.68, 0.89, 21.94], [1.23, 4.48, 23.99], [1.43, 7.03, 24.11], [6.26, 3.52, 24.11], [6.06, 0.97, 24.24], [2.56, 3.52, 26.29], [5.13, 7.03, 26.29], [2.54, 0.69, 26.29], [5.25, 4.41, 26.29], [6.1, 0.94, 28.4], [6.13, 3.64, 28.65], [8.8, 7.08, 28.51], [1.16, 4.52, 28.49], [3.53, 13.39, 29.63], [2.29, 3.44, 30.56], [4.92, 4.03, 31.0], [2.75, 0.83, 30.72], [1.09, 4.22, 32.7], [6.05, 3.91, 33.44], [4.34, 0.61, 7.42], [4.29, 8.11, 6.62], [8.23, 10.47, 9.46], [10.23, 14.06, 8.78], [7.66, 7.77, 9.05], [3.23, 11.47, 8.58], [3.88, 8.02, 10.92], [3.86, 10.62, 10.92], [6.68, 14.05, 11.14], [6.34, 11.52, 11.21], [2.86, 14.06, 13.24], [7.69, 10.55, 13.24], [2.84, 11.24, 13.24], [7.81, 7.92, 13.24], [6.36, 11.52, 15.29], [6.56, 14.06, 15.41], [3.99, 10.55, 15.41], [3.8, 8.0, 15.54], [7.69, 10.55, 17.59], [2.86, 14.06, 17.59], [7.66, 7.72, 17.59], [2.98, 11.44, 17.59], [3.8, 8.0, 19.64], [3.99, 10.55, 19.76], [6.56, 14.06, 19.76], [6.36, 11.52, 19.89], [2.86, 14.06, 21.94], [7.69, 10.55, 21.94], [2.84, 11.24, 21.94], [7.81, 7.92, 21.94], [6.36, 11.52, 23.99], [6.56, 14.06, 24.11], [3.99, 10.55, 24.11], [3.8, 8.0, 24.24], [7.69, 10.55, 26.29], [2.86, 14.06, 26.29], [7.66, 7.72, 26.29], [2.98, 11.44, 26.29], [3.84, 8.0, 28.38], [3.98, 10.67, 28.6], [6.54, 14.05, 28.48], [6.43, 11.49, 28.54], [5.69, 6.47, 29.83], [7.69, 10.58, 30.66], [2.96, 11.0, 31.03], [7.89, 7.93, 30.76], [6.62, 11.85, 32.61], [4.29, 11.03, 33.31], [3.01, 8.52, 57.38], [2.8, 12.04, 55.65], [4.67, 10.54, 55.65], [5.03, 6.51, 55.65], [3.0, 8.53, 53.67], [4.65, 12.04, 52.61], [4.86, 8.52, 50.67], [3.03, 7.02, 50.67], [2.99, 10.02, 50.67], [4.65, 12.04, 48.75], [3.01, 8.52, 47.63], [2.8, 12.04, 45.71], [4.67, 10.54, 45.71], [5.04, 6.51, 45.72], [3.01, 8.52, 43.8], [4.65, 12.04, 42.67], [4.86, 8.52, 40.76], [3.03, 7.02, 40.75], [2.99, 10.02, 40.76], [4.63, 12.04, 38.79], [3.05, 8.57, 37.62], [2.69, 12.02, 35.75], [4.52, 10.51, 35.49], [5.11, 6.49, 35.82], [3.27, 7.1, 33.07], [6.7, 8.52, 57.38], [6.49, 12.04, 55.65], [8.36, 10.54, 55.65], [1.34, 6.51, 55.65], [6.69, 8.53, 53.67], [8.34, 12.04, 52.61], [8.55, 8.52, 50.67], [6.73, 7.02, 50.67], [6.68, 10.02, 50.67], [8.34, 12.04, 48.75], [6.7, 8.52, 47.63], [6.5, 12.04, 45.71], [8.37, 10.54, 45.71], [1.35, 6.51, 45.72], [6.7, 8.52, 43.8], [8.34, 12.04, 42.67], [8.55, 8.52, 40.76], [6.73, 7.02, 40.75], [6.68, 10.02, 40.76], [8.32, 12.04, 38.86], [6.71, 8.49, 37.74], [6.4, 11.99, 35.8], [8.28, 10.54, 35.93], [1.46, 6.48, 35.92], [6.88, 8.47, 34.04], [7.11, 1.49, 57.38], [6.9, 5.01, 55.65], [1.39, 3.51, 55.65], [4.62, 13.54, 55.65], [7.11, 1.49, 53.67], [1.37, 5.01, 52.61], [1.58, 1.49, 50.67], [10.01, 14.05, 50.67], [7.09, 2.99, 50.67], [1.37, 5.01, 48.75], [7.12, 1.49, 47.63], [6.91, 5.01, 45.71], [1.39, 3.51, 45.71], [4.62, 13.54, 45.72], [7.12, 1.49, 43.8], [1.37, 5.01, 42.67], [1.58, 1.49, 40.76], [10.01, 14.05, 40.75], [7.09, 2.99, 40.76], [1.38, 5.03, 38.91], [7.1, 1.46, 37.62], [7.01, 5.01, 35.81], [1.46, 3.52, 36.07], [4.53, 13.51, 35.83], [6.96, 0.32, 33.12], [3.42, 1.49, 57.38], [3.21, 5.01, 55.65], [5.08, 3.51, 55.65], [8.31, 13.54, 55.65], [3.42, 1.49, 53.67], [5.06, 5.01, 52.61], [5.27, 1.49, 50.67], [6.31, 14.05, 50.67], [3.4, 2.99, 50.67], [5.06, 5.01, 48.75], [3.42, 1.49, 47.63], [3.22, 5.01, 45.71], [5.09, 3.51, 45.71], [8.32, 13.54, 45.72], [3.42, 1.49, 43.8], [5.06, 5.01, 42.67], [5.27, 1.49, 40.76], [6.31, 14.05, 40.75], [3.4, 2.99, 40.76], [5.09, 4.98, 38.8], [3.45, 1.49, 37.7], [3.3, 4.97, 35.84], [5.19, 3.51, 35.5], [8.22, 13.5, 35.91], [3.23, 1.56, 34.05]], "relaxed_positions_A": [[2.07, 7.64, 7.42], [6.55, 1.07, 6.62], [3.1, 3.44, 9.46], [5.1, 7.03, 8.78], [2.54, 0.74, 9.05], [5.49, 4.44, 8.58], [6.14, 0.99, 10.92], [6.12, 3.59, 10.92], [1.56, 7.01, 11.14], [1.21, 4.49, 11.21], [5.13, 7.03, 13.24], [2.56, 3.52, 13.24], [5.1, 4.21, 13.24], [2.68, 0.89, 13.24], [1.23, 4.48, 15.29], [1.43, 7.03, 15.41], [6.26, 3.52, 15.41], [6.06, 0.97, 15.54], [2.56, 3.52, 17.59], [5.13, 7.03, 17.59], [2.54, 0.69, 17.59], [5.25, 4.41, 17.59], [6.06, 0.97, 19.64], [6.26, 3.52, 19.76], [1.43, 7.03, 19.76], [1.23, 4.48, 19.89], [5.13, 7.03, 21.94], [2.56, 3.52, 21.94], [5.1, 4.21, 21.94], [2.68, 0.89, 21.94], [1.23, 4.48, 23.99], [1.43, 7.03, 24.11], [6.26, 3.52, 24.11], [6.06, 0.97, 24.24], [2.56, 3.52, 26.29], [5.13, 7.03, 26.29], [2.54, 0.69, 26.29], [5.25, 4.41, 26.29], [6.08, 0.94, 28.38], [6.12, 3.63, 28.66], [8.79, 7.06, 28.49], [1.15, 4.51, 28.48], [3.48, 13.4, 29.7], [2.27, 3.47, 30.59], [4.93, 4.06, 30.99], [2.74, 0.86, 30.66], [1.06, 4.13, 32.76], [5.97, 3.95, 33.43], [4.34, 0.61, 7.42], [4.29, 8.11, 6.62], [8.23, 10.47, 9.46], [10.23, 14.06, 8.78], [7.66, 7.77, 9.05], [3.23, 11.47, 8.58], [3.88, 8.02, 10.92], [3.86, 10.62, 10.92], [6.68, 14.05, 11.14], [6.34, 11.52, 11.21], [2.86, 14.06, 13.24], [7.69, 10.55, 13.24], [2.84, 11.24, 13.24], [7.81, 7.92, 13.24], [6.36, 11.52, 15.29], [6.56, 14.06, 15.41], [3.99, 10.55, 15.41], [3.8, 8.0, 15.54], [7.69, 10.55, 17.59], [2.86, 14.06, 17.59], [7.66, 7.72, 17.59], [2.98, 11.44, 17.59], [3.8, 8.0, 19.64], [3.99, 10.55, 19.76], [6.56, 14.06, 19.76], [6.36, 11.52, 19.89], [2.86, 14.06, 21.94], [7.69, 10.55, 21.94], [2.84, 11.24, 21.94], [7.81, 7.92, 21.94], [6.36, 11.52, 23.99], [6.56, 14.06, 24.11], [3.99, 10.55, 24.11], [3.8, 8.0, 24.24], [7.69, 10.55, 26.29], [2.86, 14.06, 26.29], [7.66, 7.72, 26.29], [2.98, 11.44, 26.29], [3.81, 8.0, 28.36], [3.97, 10.65, 28.61], [6.54, 14.04, 28.46], [6.41, 11.49, 28.52], [5.65, 6.52, 29.9], [7.7, 10.64, 30.67], [3.01, 11.0, 31.05], [7.89, 7.95, 30.72], [6.69, 11.75, 32.75], [4.32, 11.03, 33.31], [3.02, 8.51, 57.37], [2.81, 12.03, 55.64], [4.68, 10.52, 55.64], [5.04, 6.49, 55.64], [3.01, 8.51, 53.66], [4.66, 12.03, 52.6], [4.87, 8.51, 50.66], [3.04, 7.01, 50.66], [3.0, 10.01, 50.67], [4.66, 12.03, 48.75], [3.02, 8.51, 47.63], [2.81, 12.03, 45.71], [4.68, 10.52, 45.71], [5.05, 6.5, 45.71], [3.02, 8.51, 43.79], [4.66, 12.03, 42.67], [4.87, 8.51, 40.75], [3.04, 7.01, 40.75], [3.0, 10.01, 40.75], [4.64, 12.03, 38.79], [3.07, 8.57, 37.66], [2.68, 12.01, 35.79], [4.49, 10.5, 35.48], [5.14, 6.47, 35.79], [3.22, 7.1, 33.18], [6.71, 8.51, 57.37], [6.5, 12.03, 55.64], [8.37, 10.52, 55.64], [1.35, 6.49, 55.64], [6.71, 8.51, 53.66], [8.35, 12.03, 52.6], [8.56, 8.51, 50.66], [6.74, 7.01, 50.66], [6.69, 10.01, 50.67], [8.35, 12.03, 48.75], [6.71, 8.51, 47.63], [6.51, 12.03, 45.71], [8.38, 10.52, 45.71], [1.36, 6.5, 45.71], [6.71, 8.51, 43.79], [8.35, 12.03, 42.67], [8.56, 8.51, 40.75], [6.74, 7.01, 40.75], [6.69, 10.01, 40.75], [8.33, 12.03, 38.89], [6.72, 8.46, 37.78], [6.38, 11.99, 35.76], [8.27, 10.52, 35.96], [1.49, 6.46, 35.97], [6.92, 8.41, 34.07], [7.12, 1.48, 57.37], [6.91, 4.99, 55.64], [1.4, 3.49, 55.64], [4.63, 13.52, 55.64], [7.12, 1.48, 53.66], [1.38, 5.0, 52.6], [1.59, 1.48, 50.66], [10.02, 14.04, 50.66], [7.1, 2.98, 50.67], [1.38, 4.99, 48.75], [7.13, 1.48, 47.63], [6.92, 4.99, 45.71], [1.41, 3.49, 45.71], [4.64, 13.53, 45.71], [7.13, 1.48, 43.79], [1.38, 5.0, 42.67], [1.59, 1.48, 40.75], [10.02, 14.04, 40.75], [7.1, 2.98, 40.75], [1.4, 5.0, 38.92], [7.11, 1.46, 37.66], [7.04, 4.99, 35.79], [1.49, 3.49, 36.02], [4.52, 13.5, 35.78], [6.97, 0.34, 33.25], [3.43, 1.48, 57.37], [3.22, 4.99, 55.64], [5.09, 3.49, 55.64], [8.32, 13.52, 55.64], [3.43, 1.48, 53.66], [5.08, 5.0, 52.6], [5.28, 1.48, 50.66], [6.32, 14.04, 50.66], [3.41, 2.98, 50.67], [5.07, 4.99, 48.75], [3.43, 1.48, 47.63], [3.23, 4.99, 45.71], [5.1, 3.49, 45.71], [8.33, 13.53, 45.71], [3.43, 1.48, 43.79], [5.07, 5.0, 42.67], [5.28, 1.48, 40.75], [6.32, 14.04, 40.75], [3.41, 2.98, 40.75], [5.09, 4.98, 38.81], [3.44, 1.49, 37.73], [3.33, 4.95, 35.84], [5.22, 3.49, 35.51], [8.2, 13.49, 35.95], [3.29, 1.51, 34.06]], "largest_force_eV_per_A": 0.034}, "notes_on_the_results": {"warnings": ["Cu₂CdGeTe₄'s bare levels, and so the dipole, are those of its partly filled plane, and may be far from a real surface's. So may the line-up, where the crystals hardly bond.", "In r²SCAN's narrower gaps the two crystals' bands overlap, so charge that passes between them may make the offsets too small.", "The joined cell has rearranged, moving an atom of Cd in Cu₂CdGeTe₄ by 1.3 Å and an atom of Rb in Rb₂PtS₂ by 1.6 Å, and another search could end elsewhere."]}, "run_times": ["structure search with the learned potential PET-MAD and D3 (196 atoms): 253 s on 16 vCPUs (Intel Xeon).", "r²SCAN+rVV10 potentials and edges of a bulk crystal in our DFT code, 2 runs (5 to 8 atoms): 7 to 21 s each on 16 vCPUs (AMD EPYC, Intel Xeon).", "HSE06 band edges of a bulk crystal in our DFT code, 2 runs (5 to 8 atoms): 13 to 37 s each on 16 vCPUs (AMD EPYC).", "r²SCAN+rVV10 relaxation of a slab in our DFT code, 3 runs (96 to 196 atoms): 138 to 1,999 s each on 16 vCPUs (AMD EPYC).", "r²SCAN+rVV10 single point of a slab in our DFT code (196 atoms): 502 s on 60 vCPUs (AMD EPYC).", "r²SCAN+rVV10 single point of a slab in our DFT code, 2 runs (96 to 100 atoms): 111 to 193 s each on 16 vCPUs (AMD EPYC)."]}